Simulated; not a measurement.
{"formula": "KAgPO4", "space_group": "Pna2_1", "property": "orbital make-up of the electronic states", "method": {"name": "r²SCAN, with Löwdin's projections of the states", "program": "our DFT code", "known_error": "In our tests on 61 crystals, our DFT code and VASP agreed within 0.05 eV on a centre and 1 point on a share nine times in ten, but another choice of orbitals often changes a share by 10 to 60% of itself, and typically moves a centre by 0.1 eV, or by 0.3 for an early metal's d and 0.7 for a metal's p."}, "notes": ["Our DFT code projects the states on free atoms' orbitals, made orthogonal by Löwdin's method, and our own script averages over energy, so counts and shares are approximate.", "A shell's centre is the mean energy of the middle 80% of its filled states, over all its element's atoms, and its marks are the means around their 10% and 90% points. Its count includes its share of the bonds, so a formally empty shell has one too.", "What a shell has below the lowest energy that is counted, as in the 2s bands of N, O and F, is left out, so its count can be short.", "Energies are from the valence-band top, and states are counted down to −12 eV, or −17 for K 3p. A shell may have gaps between its marks, so its centre is a mean and needn't be a level. Weight in a distant band can pull a mark far out, and the centre too.", "The shares of the highest filled and the lowest empty state are means over any states that are degenerate with them. Those within 0.3 eV can differ, since a flatter band nearby can outweigh that state.", "The rest of the states lies in shells that aren't named, such as most elements' outer s, or in no orbital, as between the atoms. Most metals' empty p shells aren't projected on, so their neighbours' counts and shares take in part of that weight.", "The remaining notes are on the crystal's structure and ground state.", "r²SCAN can choose the wrong magnetic order, or give one to a crystal that really has none."], "caution": "The crystal's structure or ground state is in some doubt; see the notes after the results.", "structure": {"cell": {"a": 8.574, "b": 8.916, "c": 5.517}, "sites": [["K", "4a", 0.0113, 0.2122, 0], ["Ag", "4a", 0.1632, 0.4484, 0.4494], ["P", "4a", 0.2306, 0.5486, 0.9712], ["O", "4a", 0.0691, 0.5284, 0.1152], ["O", "4a", 0.1512, 0.0363, 0.6799], ["O", "4a", 0.2331, 0.6928, 0.8273], ["O", "4a", 0.25, 0.4104, 0.8036]], "relaxed_in": "r²SCAN", "starting_structure": "a guess, made by putting other elements into another crystal's structure, and relaxing or resizing it with learned potentials"}, "values": {"filled_shells": {"K 3p": {"electrons_per_atom": 6.0, "centre_eV": -11.62, "lower_mark_eV": -11.7, "upper_mark_eV": -11.5}, "Ag 4d": {"electrons_per_atom": 9.5, "centre_eV": -2.85, "lower_mark_eV": -5.1, "upper_mark_eV": -1.1}, "P 3p": {"electrons_per_atom": 1.1, "centre_eV": -5.25, "lower_mark_eV": -6.4, "upper_mark_eV": -2.4}, "O 2p": {"electrons_per_atom": 5.0, "centre_eV": -3.25, "lower_mark_eV": -6.5, "upper_mark_eV": -0.8}}, "shares_within_0.3_eV_of_the_valence_band_top_percent": {"O 2p": 63, "Ag 4d": 32, "the rest": 4}, "shares_within_0.3_eV_of_the_conduction_band_bottom_percent": {"O 2p": 55, "Ag 4d": 40, "P 3p": 1, "the rest": 4}, "shares_of_the_highest_filled_state_percent": {"O 2p": 62, "Ag 4d": 33, "P 3p": 1, "the rest": 4}, "shares_of_the_lowest_empty_state_percent": {"O 2p": 53, "Ag 4d": 41, "P 3p": 1, "the rest": 5}}, "ground_state": {"method": "r²SCAN", "program": "our DFT code", "energy_above_hull_meV_per_atom": 11, "magnetic_order": "antiferromagnetic"}, "notes_on_the_results": {"notes": ["The highest energy at which K 3p holds most of the states is −11.50 eV, and the next band begins 3.35 eV above that.", "The remaining notes are on the crystal's structure and ground state.", "In r²SCAN, a gap as narrow as this crystal's is often half the real one, or less."]}, "run_times": {"this_property": ["Our DFT code, r²SCAN single point with density of states (28 atoms, 96 k-points, 490-point k-mesh for the density of states, spin-polarised): 5.8 min on 16 vCPUs (Intel Xeon)."]}}